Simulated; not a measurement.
{"series": "Wet etching by NH₂O⁻, with 3 further water molecules: Si(GeH₃)–GeH₃, with H or OH on the centre", "what_changes": "the number of OH groups on the centre", "about": "These values are gathered from the members' own records, and the series may have further members that aren't given here. A pair of members is compared in the methods that have both. The methods disagree on it if two put it in opposite orders, each by more than any stated margin, and it's otherwise too close to tell if one is within that margin. Signs are counted likewise. A percentage is null where the mean size is within the margin. Agreement between methods doesn't show that they're right.", "quantities": [{"quantity": "the free-energy barrier at 25 °C, in kJ/mol, as the largest rise from the separate reactants, their complex or an intermediate", "methods_and_checks": ["Each cluster is a free molecule, whose name gives the bond that breaks after a dash, or as atoms 1 and 2 of its SMILES, and one step's rate isn't a film's etch rate. The functionals' values are def2-TZVPD single points by PySCF 2.15.1, in SMD water unless another continuum is named, on B3LYP-D4's structures, which a learned potential proposed, and with B3LYP-D4's vibrations. Any CCSD(T) is Psi4 1.11's DLPNO, with MP2's correction to the basis limit and ωB97M-V's solvation. The separate reactants are the cluster alone, and the etchant with its waters, each at 1 mol/L but for water, which is pure. Every method's barrier is along the path whose top is the lowest found by ωB97M-V, though it may start from a minimum beside that path, and every method's highest free energy is on that same path, which needn't be the lowest by the other methods. These calculations missed their check against measurements. ωB97M-V's barriers are 13 kJ/mol (17%) off on average for molecules in water, and order 49 of 53 clearly different pairs rightly, but its differences are about as far off as the measured ones are large. Against films' etch rates it's 27 kJ/mol (30%) off for Si, Ge and their compounds, and 44 (54%) too low for metals' oxides. It orders only 24 of 35 clear pairs of films rightly, and wrongly makes nitride faster than silica in dilute HF, and Ge slower than Si in H₂O₂."], "members": [{"member": "SiH₂(GeH₃)–GeH₃", "note": "Associative.", "ωB97M-V": 41.3, "PBE0-D3(BJ)": 51.4, "r²SCAN-D4": 41.1, "LC-ωPBE-D3(BJ)": 56.3, "ωB97M-V in C-PCM": 43.6}, {"member": "SiH(GeH₃)(OH)–GeH₃", "note": "Associative.", "ωB97M-V": 37.2, "PBE0-D3(BJ)": 42.8, "r²SCAN-D4": 36.8, "LC-ωPBE-D3(BJ)": 40.3, "ωB97M-V in C-PCM": 37.9}, {"member": "Si(GeH₃)(OH)₂–GeH₃", "note": "Associative.", "ωB97M-V": 38.1, "PBE0-D3(BJ)": 44.7, "r²SCAN-D4": 41.0, "LC-ωPBE-D3(BJ)": 39.3, "ωB97M-V in C-PCM": 45.6}], "agreement": {"margin": 4.0, "all methods": {"on_each_member's_sign": {"agree": 3, "disagree": 0}, "on_each_pair's_order": {"agree": 1, "disagree": 0, "too_close_to_tell": 2}}, "PBE0-D3(BJ) against ωB97M-V": {"on_each_member's_sign": {"agree": 3, "disagree": 0}, "on_each_pair's_order": {"agree": 1, "disagree": 0, "too_close_to_tell": 2}, "mean_difference": 7.43, "mean_absolute_difference_as_percent_of_the_mean_size": 19.1, "mean_absolute_difference_in_changes_between_members_as_percent_of_their_mean_size": null}, "r²SCAN-D4 against ωB97M-V": {"on_each_member's_sign": {"agree": 3, "disagree": 0}, "on_each_pair's_order": {"agree": 1, "disagree": 0, "too_close_to_tell": 2}, "mean_difference": 0.767, "mean_absolute_difference_as_percent_of_the_mean_size": 3.0, "mean_absolute_difference_in_changes_between_members_as_percent_of_their_mean_size": null}, "LC-ωPBE-D3(BJ) against ωB97M-V": {"on_each_member's_sign": {"agree": 3, "disagree": 0}, "on_each_pair's_order": {"agree": 1, "disagree": 0, "too_close_to_tell": 2}, "mean_difference": 6.43, "mean_absolute_difference_as_percent_of_the_mean_size": 16.6, "mean_absolute_difference_in_changes_between_members_as_percent_of_their_mean_size": null}, "ωB97M-V in C-PCM against ωB97M-V": {"on_each_member's_sign": {"agree": 3, "disagree": 0}, "on_each_pair's_order": {"agree": 1, "disagree": 0, "too_close_to_tell": 2}, "mean_difference": 3.5, "mean_absolute_difference_as_percent_of_the_mean_size": 9.0, "mean_absolute_difference_in_changes_between_members_as_percent_of_their_mean_size": null}}}, {"quantity": "the path's highest free energy above the separate reactants at 25 °C, in kJ/mol", "methods_and_checks": ["Each cluster is a free molecule, whose name gives the bond that breaks after a dash, or as atoms 1 and 2 of its SMILES, and one step's rate isn't a film's etch rate. The functionals' values are def2-TZVPD single points by PySCF 2.15.1, in SMD water unless another continuum is named, on B3LYP-D4's structures, which a learned potential proposed, and with B3LYP-D4's vibrations. Any CCSD(T) is Psi4 1.11's DLPNO, with MP2's correction to the basis limit and ωB97M-V's solvation. The separate reactants are the cluster alone, and the etchant with its waters, each at 1 mol/L but for water, which is pure. Every method's barrier is along the path whose top is the lowest found by ωB97M-V, though it may start from a minimum beside that path, and every method's highest free energy is on that same path, which needn't be the lowest by the other methods. These calculations missed their check against measurements. ωB97M-V's barriers are 13 kJ/mol (17%) off on average for molecules in water, and order 49 of 53 clearly different pairs rightly, but its differences are about as far off as the measured ones are large. Against films' etch rates it's 27 kJ/mol (30%) off for Si, Ge and their compounds, and 44 (54%) too low for metals' oxides. It orders only 24 of 35 clear pairs of films rightly, and wrongly makes nitride faster than silica in dilute HF, and Ge slower than Si in H₂O₂."], "members": [{"member": "SiH₂(GeH₃)–GeH₃", "ωB97M-V": 41.3, "PBE0-D3(BJ)": 51.4, "r²SCAN-D4": 41.1, "LC-ωPBE-D3(BJ)": 56.3, "ωB97M-V in C-PCM": 43.6}, {"member": "SiH(GeH₃)(OH)–GeH₃", "ωB97M-V": 19.6, "PBE0-D3(BJ)": 22.7, "r²SCAN-D4": 16.9, "LC-ωPBE-D3(BJ)": 25.0, "ωB97M-V in C-PCM": 15.7}, {"member": "Si(GeH₃)(OH)₂–GeH₃", "ωB97M-V": 18.8, "PBE0-D3(BJ)": 21.1, "r²SCAN-D4": 15.2, "LC-ωPBE-D3(BJ)": 23.7, "ωB97M-V in C-PCM": 18.0}], "agreement": {"margin": 4.0, "all methods": {"on_each_member's_sign": {"agree": 3, "disagree": 0}, "on_each_pair's_order": {"agree": 2, "disagree": 0, "too_close_to_tell": 1}}, "PBE0-D3(BJ) against ωB97M-V": {"on_each_member's_sign": {"agree": 3, "disagree": 0}, "on_each_pair's_order": {"agree": 2, "disagree": 0, "too_close_to_tell": 1}, "mean_difference": 5.17, "mean_absolute_difference_as_percent_of_the_mean_size": 19.4, "mean_absolute_difference_in_changes_between_members_as_percent_of_their_mean_size": 34.7}, "r²SCAN-D4 against ωB97M-V": {"on_each_member's_sign": {"agree": 3, "disagree": 0}, "on_each_pair's_order": {"agree": 2, "disagree": 0, "too_close_to_tell": 1}, "mean_difference": -2.17, "mean_absolute_difference_as_percent_of_the_mean_size": 8.2, "mean_absolute_difference_in_changes_between_members_as_percent_of_their_mean_size": 15.1}, "LC-ωPBE-D3(BJ) against ωB97M-V": {"on_each_member's_sign": {"agree": 3, "disagree": 0}, "on_each_pair's_order": {"agree": 2, "disagree": 0, "too_close_to_tell": 1}, "mean_difference": 8.43, "mean_absolute_difference_as_percent_of_the_mean_size": 31.7, "mean_absolute_difference_in_changes_between_members_as_percent_of_their_mean_size": 44.9}, "ωB97M-V in C-PCM against ωB97M-V": {"on_each_member's_sign": {"agree": 3, "disagree": 0}, "on_each_pair's_order": {"agree": 2, "disagree": 0, "too_close_to_tell": 1}, "mean_difference": -0.8, "mean_absolute_difference_as_percent_of_the_mean_size": 8.8, "mean_absolute_difference_in_changes_between_members_as_percent_of_their_mean_size": 27.6}}}]}